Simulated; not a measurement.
{"formula": "Mg3Ta2O8", "space_group": "C2/c", "property": "orbital make-up of the electronic states", "method": {"name": "r²SCAN, with Löwdin's projections of the states", "program": "our DFT code", "known_error": "In our tests on 61 crystals, our DFT code and VASP agreed within 0.05 eV on a centre and 1 point on a share nine times in ten, but another choice of orbitals often changes a share by 10 to 60% of itself, and typically moves a centre by 0.1 eV, or by 0.3 for an early metal's d and 0.7 for a metal's p."}, "notes": ["Our DFT code projects the states on free atoms' orbitals, made orthogonal by Löwdin's method, and our own script averages over energy, so counts and shares are approximate.", "A shell's centre is the mean energy of the middle 80% of its filled states, over all its element's atoms, and its marks are the means around their 10% and 90% points. Its count includes its share of the bonds, so a formally empty shell has one too.", "What a shell has below the lowest energy that is counted, as in the 2s bands of N, O and F, is left out, so its count can be short.", "Energies are from the valence-band top, and states are counted down to −12 eV. A shell may have gaps between its marks, so its centre is a mean and needn't be a level. Weight in a distant band can pull a mark far out, and the centre too.", "The shares of the highest filled and the lowest empty state are means over any states that are degenerate with them. Those within 0.3 eV can differ, since a flatter band nearby can outweigh that state.", "The rest of the states lies in shells that aren't named, such as most elements' outer s, or in no orbital, as between the atoms. Most metals' empty p shells aren't projected on, so their neighbours' counts and shares take in part of that weight.", "These states are calculated without spin–orbit coupling, which would split Ta 5d.", "The remaining notes are on the crystal's structure and ground state.", "In a wide-gap oxide of Ti, V, Nb, Ta, Mo or W, the gap in r²SCAN is typically 0 to 15% below the measured edge of absorption, by our tests."], "caution": "The crystal's structure or ground state is in some doubt; see the notes after the results.", "values": {"filled_shells": {"Ta 5d": {"electrons_per_atom": 2.3, "centre_eV": -3.43, "lower_mark_eV": -4.5, "upper_mark_eV": -1.6}, "O 2p": {"electrons_per_atom": 5.1, "centre_eV": -2.01, "lower_mark_eV": -4.1, "upper_mark_eV": -0.4}}, "shares_within_0.3_eV_of_the_valence_band_top_percent": {"O 2p": 97, "Ta 5d": 1, "the rest": 2}, "shares_within_0.3_eV_of_the_conduction_band_bottom_percent": {"Ta 5d": 76, "O 2p": 16, "the rest": 8}, "shares_of_the_highest_filled_state_percent": {"O 2p": 98, "the rest": 1}, "shares_of_the_lowest_empty_state_percent": {"Ta 5d": 73, "O 2p": 17, "the rest": 9}}, "structure": {"cell": {"a": 8.895, "b": 8.407, "c": 9.479, "beta": 115.39}, "sites": [["Mg", "4e", 0, 0.2439, 0.25], ["Mg", "8f", 0.1576, 0.4708, 0.9941], ["Ta", "8f", 0.0821, 0.1421, 0.6271], ["O", "8f", 0.0358, 0.1002, 0.105], ["O", "8f", 0.0579, 0.3624, 0.582], ["O", "8f", 0.1488, 0.1423, 0.8548], ["O", "8f", 0.1966, 0.383, 0.3506]], "relaxed_in": "r²SCAN", "starting_structure": "a guess, made by putting other elements into another crystal's structure, and relaxing or resizing it with learned potentials"}, "ground_state": {"method": "r²SCAN", "program": "our DFT code", "energy_above_hull_meV_per_atom": 57, "magnetic_order": "none"}, "notes_on_the_results": {"notes": ["The remaining notes are on the crystal's structure and ground state.", "Learned potentials relaxed some other structures of this formula and put them higher, and DFT didn't calculate them, so one may still be lower."]}, "run_times": {"this_property": ["Our DFT code, r²SCAN single point with density of states (26 atoms, 75 k-points, 700-point k-mesh for the density of states): 40 s on 16 vCPUs (AMD EPYC)."]}}